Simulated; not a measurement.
{"material": "P2₁/m NbSe₃(10-1) on P-3m1 La₂O₃(0001)", "family": "metals on semiconductors and insulators", "design": {"substrate": "La2O3", "film": "NbSe3", "fit": 1}, "method": "One abrupt interface between two stoichiometric slabs in vacuum, at 0 K, with the film strained to the substrate. Indices are on the axes of each space group's standard setting. Each crystal was relaxed beforehand in r²SCAN+rVV10 in VASP. The learned potential PET-MAD ranked its faces and endings, and with D3 chose the arrangement, and but for magnetic metals and some other magnets set the film's thinning and inner displacements and each slab's far face, which DFT holds as they are. r²SCAN+rVV10 in our DFT code (PAW, 480 eV, dipole correction) relaxed up to 6 Å on each side of the interface, and the same atoms of each slab alone, for up to three pairs of endings. The values are those of the pair with the highest work of separation less the cost of its two cuts, which is the potential's less what the bare slabs gain in DFT. Band edges are those of the unstrained bulk crystals in HSE06, plus any spin–orbit shift from r²SCAN in VASP, lined up by the atoms' potentials in each slab's middle, and followed to the interface along any field there.", "check_against_measurements": {"summary": "The barriers were compared with published measurements on 249 pairs, whatever face was measured and with a pair's two barriers related by its measured gap, and were 0.45 eV off for electrons and 0.53 for holes (root mean square), with the largest misses on wide gaps. Their differences between two substrates under one metal beat predicting none, though for electrons only narrowly without the gaps of over 5 eV, but those between two metals on one substrate didn't: they were 0.44 eV off against 0.38, though 70% of those measured at 0.2 eV or more had the right sign. The works were compared with those of 62 pairs, mostly from liquid drops on ceramics or glass and then raised by 28% (the median by which the solid metals' calculated surface energies exceed their liquids' measured surface tensions), and were 0.76 J/m² too high on average, most of all on nitrides, SiC and diamond, and their differences were worse than predicting none (1.04 against 0.54 J/m²). The dipole is unchecked. Where two metals' barriers were calculated to differ by 0.65 eV or more, the measured difference was typically a third of that, so a ranking of metals is the calculation's, and may not hold in real contacts. The 25 electron barriers that were calculated at 0.6 eV or less, with 1.5 eV or more for holes, were 0.5 eV too low on average. About a fifth of the library was added after this comparison: most of its magnets, ordered alloys and semimetals, every crystal of over 24 atoms, and those with Pr, Nd or a noble gas. Eleven electron barriers with those metals, seven of them Cr's, were then 0.77 eV off, or 0.43 without Cr on BN, which was 2.2 eV too low. Three more were stopped unfinished.", "properties": {"electron barrier": {"bar": "missed, with an error in a change of substrate of 0.63 eV, against a bar of 0.40 and 1.31 for predicting no change", "least_change_taken_as_resolved": "0.65 eV"}, "hole barrier": {"bar": "missed, with an error in a change of substrate of 0.80 eV, against a bar of 0.40 and 1.71 for predicting no change", "least_change_taken_as_resolved": "0.8 eV"}}, "failed": {"a barrier's change between two metals on one substrate": "an error of 0.44 eV, against a bar of 0.40 and 0.38 for predicting no change", "work of separation": "an error in a change of 1.04 J/m², against a bar of 0.45 and 0.54 for predicting no change"}}, "known_limit": "Against measurements of liquid metals on crystals with a gap, this method's works of separation did worse than predicting no change. They are those of ideal, clean faces, and can be many times the measured ones, above all on diamond, SiC and nitrides.", "warnings": ["Nothing tests how far the two crystals would react in time, or whether this interface could be grown. Other faces, endings or oxygen contents can give very different values."], "substrate": {"formula": "La2O3", "space_group": "P-3m1", "lattice_lengths_A": [3.924, 3.924, 6.077], "face": "(0001)", "cells_in_the_ending": 1, "outer_planes_before_relaxing": "O, La at 0.7 Å, O at 2.1 Å", "on_the_relaxed_bare_face": "each element's outermost atom lies at a depth of 0.0 Å for O and 0.6 Å for La", "hse06_gap_eV": 5.27, "r2scan_rvv10_gap_without_spin_orbit_coupling_eV": 4.18, "spin_orbit_coupling_included": true, "bare_ionisation_energy_eV": 6.37, "bare_electron_affinity_eV": 1.09}, "film": {"formula": "NbSe3", "space_group": "P2_1/m", "lattice_lengths_A": [10.082, 3.496, 15.575], "face": "(10-1)", "cells_in_the_ending": 1, "outer_planes_before_relaxing": "Se, Se₄ at 0.9 Å, Se at 1.5 Å, Nb₂ at 2.1 Å", "on_the_relaxed_bare_face": "each element's outermost atom lies at a depth of 0.0 Å for Se and 2.0 Å for Nb", "note": "The lattice lengths are the unstrained crystal's, and the bare levels the strained film's.", "bare_work_function_eV": 4.76}, "fit": "2 cells of NbSe₃(10-1) on 8 of La₂O₃(0001), with [010] along [1-100], in 106.7 Å² and 216 atoms; the film is strained by −0.1% and −2.8% in the plane and +1.3% along its normal", "values": {"electron_barrier_eV": 3.72, "hole_barrier_eV": 1.56, "work_of_separation_J_per_m2": 0.35, "shortest_distance_across_A": 2.63, "interface_dipole_eV": -0.05}, "standard_errors": {}, "definitions": {"electron_barrier_eV": "The substrate's conduction edge less the Fermi level.", "hole_barrier_eV": "The Fermi level less the substrate's valence edge.", "work_of_separation_J_per_m2": "The energy to part the interface into two relaxed slabs, with the film still strained.", "shortest_distance_across_A": "The shortest distance between an atom of the substrate and one of the film.", "interface_dipole_eV": "How far joining raises the film's levels against the substrate's, from where a common vacuum level puts them."}, "search": ["the learned potential PET-MAD, with D3's dispersion, relaxed 32 placings, and has a work of separation of 0.55 J/m² for this one", "La₂O₃ ends, before relaxing and in one cell of its face, in O, La at 0.7 Å, O at 2.1 Å", "NbSe₃ ends, before relaxing and in one cell of its face, in Se, Se₄ at 0.9 Å, Se at 1.5 Å, Nb₂ at 2.1 Å"], "other_endings": [], "bonding": "shortest distance across 2.63 Å (Se–O, the film's atom first); contacts within 1.17 times their covalent radii and 0.7 Å of both atoms' shortest: Se–La 7.5 per nm² at 3.25–3.76 Å", "structure": {"cell_A": [[0.0, 6.797, 0.0], [-15.696, 0.0, 0.0], [0.0, 0.0, 50.4]], "symbols": "O La O La O O La O La O O La O La O O La O La O O La O La O O La O La O O La O La O O La O La O O La O La O O La O La O O La O La O O La O La O O La O La O O La O La O O La O La O O La O La O O La O La O O La O La O O La O La O O La O La O O La O La O O La O La O O La O La O O La O La O Se Se Se Se Se Se Nb Nb Nb Se Se Se Se Se Se Nb Nb Nb Se Se Se Se Se Se Se Se Se Se Se Se Nb Nb Nb Se Se Se Se Se Se Nb Nb Nb Se Se Se Se Se Se Se Se Se Se Se Se Nb Nb Nb Se Se Se Se Se Se Nb Nb Nb Se Se Se Se Se Se Se Se Se Se Se Se Nb Nb Nb Se Se Se Se Se Se Nb Nb Nb Se Se Se Se Se Se", "substrate_atoms": 120, "positions_from_the_learned_potential_A": [[-11.77, 2.26, 7.17], [-9.81, 1.13, 7.79], [-11.77, 0.01, 9.33], [-11.78, 2.26, 10.82], [-9.81, 1.13, 11.5], [-11.77, 2.27, 13.26], [-9.81, 1.13, 13.92], [-11.77, 0.0, 15.41], [-11.77, 2.27, 16.9], [-9.81, 1.13, 17.56], [-11.75, 2.22, 19.38], [-9.82, 1.12, 20.09], [-12.02, 6.61, 21.44], [-11.86, 2.34, 23.06], [-9.83, 1.15, 22.95], [-13.74, 5.66, 7.17], [-11.78, 4.53, 7.79], [-13.73, 3.4, 9.33], [-13.74, 5.66, 10.82], [-11.77, 4.53, 11.5], [-13.73, 5.66, 13.26], [-11.77, 4.53, 13.92], [-13.73, 3.4, 15.41], [-13.73, 5.66, 16.9], [-11.77, 4.53, 17.56], [-13.77, 5.65, 19.28], [-11.78, 4.56, 20.02], [-13.66, 3.41, 21.56], [-13.7, 5.67, 23.1], [-11.78, 4.52, 23.76], [-7.85, 2.26, 7.17], [-5.89, 1.13, 7.79], [-7.85, 0.01, 9.33], [-7.85, 2.26, 10.82], [-5.88, 1.13, 11.5], [-7.85, 2.27, 13.26], [-5.89, 1.13, 13.92], [-7.85, 0.0, 15.41], [-7.85, 2.27, 16.9], [-5.89, 1.13, 17.56], [-7.93, 2.22, 19.31], [-5.92, 1.16, 20.01], [-7.59, 6.63, 21.47], [-7.78, 2.35, 23.16], [-5.87, 1.15, 23.67], [-9.81, 5.66, 7.17], [-7.85, 4.53, 7.79], [-9.81, 3.4, 9.33], [-9.81, 5.66, 10.82], [-7.85, 4.53, 11.5], [-9.81, 5.66, 13.26], [-7.85, 4.53, 13.92], [-9.81, 3.4, 15.41], [-9.81, 5.66, 16.9], [-7.85, 4.53, 17.56], [-9.82, 5.74, 19.32], [-7.87, 4.52, 20.02], [-9.86, 3.73, 21.49], [-9.84, 5.59, 23.07], [-7.85, 4.57, 23.71], [-3.93, 2.26, 7.17], [-1.96, 1.13, 7.79], [-3.92, 0.01, 9.33], [-3.93, 2.26, 10.82], [-1.96, 1.13, 11.5], [-3.92, 2.27, 13.26], [-1.96, 1.13, 13.92], [-3.92, 0.0, 15.41], [-3.92, 2.27, 16.9], [-1.96, 1.13, 17.56], [-3.93, 2.36, 19.32], [-1.94, 1.17, 19.99], [-3.87, 0.43, 21.44], [-3.86, 2.22, 22.92], [-1.91, 1.15, 23.69], [-5.89, 5.66, 7.17], [-3.93, 4.53, 7.79], [-5.88, 3.4, 9.33], [-5.89, 5.66, 10.82], [-3.92, 4.53, 11.5], [-5.89, 5.66, 13.26], [-3.92, 4.53, 13.92], [-5.89, 3.4, 15.41], [-5.89, 5.66, 16.9], [-3.92, 4.53, 17.56], [-5.84, 5.64, 19.34], [-3.92, 4.56, 20.05], [-6.25, 3.22, 21.5], [-6.01, 5.73, 23.0], [-3.9, 4.6, 22.61], [-0.0, 2.26, 7.17], [-13.74, 1.13, 7.79], [-15.69, 0.01, 9.33], [-0.0, 2.26, 10.82], [-13.73, 1.13, 11.5], [-0.0, 2.27, 13.26], [-13.73, 1.13, 13.92], [0.0, 0.0, 15.41], [-0.0, 2.27, 16.9], [-13.73, 1.13, 17.56], [-15.63, 2.24, 19.27], [-13.72, 1.08, 20.02], [-0.09, 6.72, 21.53], [-0.0, 2.32, 23.09], [-13.73, 1.13, 23.62], [-1.96, 5.66, 7.17], [-0.0, 4.53, 7.79], [-1.96, 3.4, 9.33], [-1.96, 5.66, 10.82], [-15.69, 4.53, 11.5], [-1.96, 5.66, 13.26], [-0.0, 4.53, 13.92], [-1.96, 3.4, 15.41], [-1.96, 5.66, 16.9], [-0.0, 4.53, 17.56], [-1.97, 5.64, 19.37], [-15.69, 4.49, 20.01], [-1.64, 3.2, 21.45], [-1.83, 5.76, 22.98], [-0.02, 4.56, 23.7], [-8.19, 5.98, 43.23], [-2.6, 0.88, 42.44], [-15.52, 0.88, 42.44], [-5.52, 0.88, 42.3], [-13.07, 0.88, 42.19], [-10.01, 5.98, 41.69], [-8.04, 0.88, 41.22], [-3.95, 5.98, 41.01], [-14.43, 5.98, 40.72], [-1.31, 5.98, 39.82], [-6.65, 5.98, 39.79], [-11.96, 5.98, 39.52], [-3.88, 0.88, 39.0], [-9.22, 0.88, 38.73], [-14.53, 0.88, 38.7], [-1.41, 0.88, 37.82], [-11.9, 0.88, 37.51], [-7.82, 5.98, 37.3], [-5.86, 0.89, 36.85], [-2.76, 5.95, 36.34], [-10.34, 5.98, 36.21], [-0.34, 5.99, 36.08], [-13.25, 5.96, 36.07], [-7.66, 0.87, 35.29], [-4.81, 5.99, 33.63], [-14.9, 0.89, 32.85], [-12.14, 0.88, 32.84], [-2.13, 0.88, 32.71], [-9.7, 0.91, 32.57], [-6.6, 5.96, 32.07], [-4.64, 0.88, 31.62], [-0.56, 5.98, 31.41], [-11.07, 5.99, 31.1], [-13.64, 5.99, 30.21], [-3.25, 5.98, 30.21], [-8.6, 5.99, 29.89], [-0.48, 0.89, 29.41], [-5.81, 0.87, 29.14], [-11.16, 0.89, 29.08], [-13.74, 0.91, 28.2], [-8.52, 0.89, 27.88], [-4.41, 5.93, 27.75], [-2.45, 0.86, 27.3], [-15.11, 6.02, 26.72], [-6.92, 5.97, 26.63], [-12.67, 6.01, 26.46], [-9.89, 6.0, 26.42], [-4.25, 0.85, 25.79], [-8.19, 2.58, 43.23], [-2.6, 4.28, 42.44], [-15.52, 4.28, 42.44], [-5.52, 4.28, 42.3], [-13.07, 4.28, 42.19], [-10.01, 2.58, 41.69], [-8.04, 4.28, 41.22], [-3.95, 2.58, 41.01], [-14.43, 2.58, 40.72], [-1.31, 2.58, 39.82], [-6.65, 2.58, 39.79], [-11.96, 2.58, 39.52], [-3.88, 4.28, 39.0], [-9.22, 4.28, 38.73], [-14.53, 4.28, 38.7], [-1.41, 4.28, 37.82], [-11.9, 4.28, 37.51], [-7.82, 2.58, 37.3], [-5.86, 4.29, 36.85], [-2.76, 2.55, 36.34], [-10.34, 2.58, 36.21], [-0.34, 2.59, 36.08], [-13.25, 2.56, 36.07], [-7.66, 4.27, 35.29], [-4.81, 2.59, 33.63], [-14.9, 4.29, 32.85], [-12.14, 4.28, 32.84], [-2.13, 4.28, 32.71], [-9.7, 4.31, 32.57], [-6.6, 2.56, 32.07], [-4.64, 4.28, 31.62], [-0.56, 2.59, 31.41], [-11.07, 2.59, 31.1], [-13.64, 2.6, 30.21], [-3.24, 2.58, 30.21], [-8.6, 2.59, 29.89], [-0.5, 4.29, 29.38], [-5.83, 4.26, 29.16], [-11.16, 4.29, 29.08], [-13.74, 4.3, 28.19], [-8.53, 4.28, 27.87], [-4.4, 2.59, 27.75], [-2.38, 4.27, 27.31], [-15.09, 2.59, 26.67], [-6.91, 2.59, 26.63], [-12.65, 2.6, 26.47], [-9.85, 2.59, 26.38], [-4.23, 4.23, 25.72]], "relaxed_positions_A": [[-11.77, 2.26, 7.17], [-9.81, 1.13, 7.79], [-11.77, 0.01, 9.33], [-11.78, 2.26, 10.82], [-9.81, 1.13, 11.5], [-11.77, 2.27, 13.26], [-9.81, 1.13, 13.92], [-11.77, 0.0, 15.41], [-11.77, 2.27, 16.9], [-9.81, 1.13, 17.56], [-11.77, 2.25, 19.37], [-9.81, 1.12, 20.02], [-11.8, 6.72, 21.5], [-11.78, 2.27, 23.0], [-9.84, 1.12, 23.53], [-13.74, 5.66, 7.17], [-11.78, 4.53, 7.79], [-13.73, 3.4, 9.33], [-13.74, 5.66, 10.82], [-11.77, 4.53, 11.5], [-13.73, 5.66, 13.26], [-11.77, 4.53, 13.92], [-13.73, 3.4, 15.41], [-13.73, 5.66, 16.9], [-11.77, 4.53, 17.56], [-13.73, 5.66, 19.33], [-11.77, 4.54, 20.01], [-13.74, 3.43, 21.53], [-13.71, 5.66, 23.06], [-11.77, 4.51, 23.69], [-7.85, 2.26, 7.17], [-5.89, 1.13, 7.79], [-7.85, 0.01, 9.33], [-7.85, 2.26, 10.82], [-5.88, 1.13, 11.5], [-7.85, 2.27, 13.26], [-5.89, 1.13, 13.92], [-7.85, 0.0, 15.41], [-7.85, 2.27, 16.9], [-5.89, 1.13, 17.56], [-7.9, 2.25, 19.3], [-5.9, 1.17, 19.99], [-7.78, 6.79, 21.52], [-7.84, 2.29, 23.07], [-5.88, 1.13, 23.69], [-9.81, 5.66, 7.17], [-7.85, 4.53, 7.79], [-9.81, 3.4, 9.33], [-9.81, 5.66, 10.82], [-7.85, 4.53, 11.5], [-9.81, 5.66, 13.26], [-7.85, 4.53, 13.92], [-9.81, 3.4, 15.41], [-9.81, 5.66, 16.9], [-7.85, 4.53, 17.56], [-9.81, 5.67, 19.35], [-7.87, 4.5, 20.01], [-9.82, 3.44, 21.51], [-9.83, 5.64, 23.05], [-7.84, 4.55, 23.63], [-3.93, 2.26, 7.17], [-1.96, 1.13, 7.79], [-3.92, 0.01, 9.33], [-3.93, 2.26, 10.82], [-1.96, 1.13, 11.5], [-3.92, 2.27, 13.26], [-1.96, 1.13, 13.92], [-3.92, 0.0, 15.41], [-3.92, 2.27, 16.9], [-1.96, 1.13, 17.56], [-3.92, 2.34, 19.34], [-1.94, 1.17, 19.98], [-3.93, 0.3, 21.43], [-3.89, 2.23, 22.86], [-1.93, 1.15, 23.62], [-5.89, 5.66, 7.17], [-3.93, 4.53, 7.79], [-5.88, 3.4, 9.33], [-5.89, 5.66, 10.82], [-3.92, 4.53, 11.5], [-5.89, 5.66, 13.26], [-3.92, 4.53, 13.92], [-5.89, 3.4, 15.41], [-5.89, 5.66, 16.9], [-3.92, 4.53, 17.56], [-5.87, 5.65, 19.4], [-3.92, 4.56, 20.05], [-6.1, 3.27, 21.46], [-5.99, 5.72, 22.9], [-3.91, 4.6, 22.86], [-0.0, 2.26, 7.17], [-13.74, 1.13, 7.79], [-15.69, 0.01, 9.33], [-0.0, 2.26, 10.82], [-13.73, 1.13, 11.5], [0.0, 2.27, 13.26], [-13.73, 1.13, 13.92], [0.0, 0.0, 15.41], [0.0, 2.27, 16.9], [-13.73, 1.13, 17.56], [-15.65, 2.25, 19.3], [-13.73, 1.11, 20.01], [-0.01, 6.75, 21.52], [0.01, 2.31, 23.05], [-13.72, 1.12, 23.6], [-1.96, 5.66, 7.17], [-0.0, 4.53, 7.79], [-1.96, 3.4, 9.33], [-1.96, 5.66, 10.82], [-15.69, 4.53, 11.5], [-1.96, 5.66, 13.26], [0.0, 4.53, 13.92], [-1.96, 3.4, 15.41], [-1.96, 5.66, 16.9], [0.0, 4.53, 17.56], [-1.97, 5.66, 19.39], [-15.68, 4.5, 20.0], [-1.74, 3.28, 21.45], [-1.85, 5.73, 22.92], [-0.01, 4.56, 23.69], [-8.21, 5.94, 43.31], [-2.61, 0.84, 42.52], [-15.54, 0.85, 42.51], [-5.53, 0.84, 42.37], [-13.09, 0.84, 42.27], [-10.02, 5.94, 41.77], [-8.06, 0.85, 41.3], [-3.97, 5.94, 41.09], [-14.45, 5.94, 40.79], [-1.33, 5.94, 39.89], [-6.67, 5.94, 39.87], [-11.98, 5.94, 39.6], [-3.9, 0.85, 39.07], [-9.23, 0.84, 38.8], [-14.54, 0.85, 38.78], [-1.42, 0.84, 37.89], [-11.92, 0.85, 37.59], [-7.84, 5.94, 37.37], [-5.88, 0.86, 36.92], [-2.78, 5.92, 36.42], [-10.35, 5.94, 36.28], [-0.35, 5.96, 36.15], [-13.27, 5.93, 36.14], [-7.68, 0.83, 35.36], [-4.82, 5.96, 33.71], [-14.92, 0.86, 32.93], [-12.15, 0.84, 32.92], [-2.14, 0.85, 32.79], [-9.72, 0.87, 32.65], [-6.62, 5.92, 32.14], [-4.66, 0.85, 31.7], [-0.58, 5.95, 31.48], [-11.08, 5.96, 31.18], [-13.66, 5.95, 30.28], [-3.27, 5.94, 30.27], [-8.61, 5.95, 29.99], [-0.52, 0.86, 29.49], [-5.86, 0.83, 29.21], [-11.17, 0.86, 29.16], [-13.76, 0.86, 28.27], [-8.55, 0.86, 27.97], [-4.47, 5.93, 27.79], [-2.5, 0.82, 27.31], [-15.13, 5.97, 26.78], [-6.98, 5.95, 26.69], [-12.68, 5.97, 26.53], [-9.92, 5.95, 26.53], [-4.3, 0.82, 25.76], [-8.21, 2.54, 43.31], [-2.61, 4.24, 42.52], [-15.54, 4.24, 42.51], [-5.53, 4.24, 42.37], [-13.09, 4.24, 42.27], [-10.02, 2.54, 41.77], [-8.06, 4.24, 41.3], [-3.97, 2.55, 41.09], [-14.45, 2.55, 40.79], [-1.33, 2.54, 39.89], [-6.67, 2.55, 39.87], [-11.98, 2.54, 39.6], [-3.9, 4.24, 39.07], [-9.23, 4.24, 38.8], [-14.54, 4.25, 38.78], [-1.42, 4.24, 37.89], [-11.92, 4.24, 37.59], [-7.84, 2.54, 37.37], [-5.88, 4.26, 36.92], [-2.78, 2.52, 36.42], [-10.35, 2.54, 36.28], [-0.35, 2.56, 36.15], [-13.27, 2.53, 36.14], [-7.68, 4.23, 35.36], [-4.82, 2.56, 33.71], [-14.92, 4.26, 32.93], [-12.15, 4.24, 32.92], [-2.14, 4.25, 32.79], [-9.72, 4.27, 32.65], [-6.62, 2.53, 32.14], [-4.66, 4.25, 31.7], [-0.58, 2.55, 31.48], [-11.08, 2.56, 31.18], [-13.67, 2.56, 30.28], [-3.26, 2.54, 30.27], [-8.61, 2.55, 29.99], [-0.54, 4.25, 29.46], [-5.85, 4.23, 29.21], [-11.18, 4.26, 29.16], [-13.77, 4.26, 28.25], [-8.55, 4.25, 27.98], [-4.46, 2.51, 27.79], [-2.48, 4.23, 27.34], [-15.13, 2.55, 26.76], [-6.98, 2.54, 26.68], [-12.68, 2.56, 26.54], [-9.91, 2.57, 26.53], [-4.32, 4.2, 25.8]], "largest_force_eV_per_A": 0.061}, "run_times": ["structure search with the learned potential PET-MAD and D3 (216 atoms): 350 s on 16 vCPUs (AMD EPYC).", "r²SCAN+rVV10 potentials and edges of a bulk crystal in our DFT code (5 atoms): 6 s on 16 vCPUs (AMD EPYC).", "HSE06 band edges of a bulk crystal in our DFT code (5 atoms): 7 s on 16 vCPUs (AMD EPYC).", "r²SCAN+rVV10 relaxation of a slab in our DFT code, 4 runs (96 to 216 atoms): 75 to 3,720 s each on 16 vCPUs (AMD EPYC, Intel Xeon).", "r²SCAN+rVV10 single point of a slab in our DFT code (216 atoms): 592 s on 60 vCPUs (AMD EPYC).", "r²SCAN+rVV10 single point of a slab in our DFT code, 2 runs (96 to 120 atoms): 119 to 141 s each on 16 vCPUs (Intel Xeon)."]}